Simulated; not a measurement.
{"property": "how strain changes a point defect's energies", "host": "wurtzite AlN", "formula": "AlN", "defect": "Sc on a site of Al paired with Zr on a site of Al", "symbol": "Sc_Al–Zr_Al", "method": "Plane-wave PAW DFT, in a supercell of 300 sites with one k-point at Γ, Gaussian smearing of 0.01 eV and no symmetry, at 0 K and without vibrations, dispersion or spin–orbit coupling. Each charge starts from its own lowest site, structure and spin, which a search of many sites, rebonded shapes and random moves had found in r²SCAN and HSE06, without strain and with an older build. HSE06 relaxed the atoms to 0.005 eV/Å without strain, and to 0.01 at each strain of the series. DD-r²SCAN and r²SCAN each moved the atoms again, without strain. Each method has its own lattice and elastic constants, and its cutoff's middle is 510 eV in HSE06, 570 eV in DD-r²SCAN and 570 eV in r²SCAN. DD-r²SCAN is a dielectric-dependent global hybrid on r²SCAN, whose 23.6% of exact exchange is the inverse of r²SCAN's optical permittivity. G₀W₀ gives only the slope of the host's gap, on r²SCAN's orbitals and lattice and among 6×6×2 k-points, and warned that its gap or screening isn't converged. Each relaxed cell was searched for lower electronic states, with an open shell's net spin held. A strained one starts from the unstrained structure and magnetic order, so another form may come lower under strain. Dipoles come from the stress less the perfect supercell's, averaged over the defect's own symmetry. Charged formation energies have Kumagai and Oba's correction, with r²SCAN's static permittivity and its slope in the strain. Their dipoles take the band edge's own slope, in place of the program's estimated offset.", "known_error": "Against measurements, and as a share of their mean size, HSE06 missed the volumes of 12 dopants in Si, Ge, GaAs and diamond by 20% on average, the pressure shifts of 16 levels in Si, Ge, GaAs and InP by 19%, and the traceless dipoles of 6 defects in Si and diamond by 26%, with every clear sign right. Most of those levels' shifts are largely the band's own. No other host was checked, and so no oxide or nitride.", "definitions": "Strain and stress are positive in tension. The conventional cell's a lies along x and its b in the plane of x and y, and tensors are listed as xx, yy, zz, yz, xz and xy. The elastic dipole is minus the formation energy's slope in the strain, with the atoms' chemical potentials fixed. The relaxation volume is that energy's slope in the pressure, where 1 Å³ is 6.24 meV/GPa. It's the crystal's change of volume at a fixed number of sites. An atom's listed neighbours are only its nearest, and may leave out bonds that are over about a tenth longer. A charged defect's values depend on where its electrons go, and have the Fermi level tied to the valence band's top unless they name the conduction band. Where a strain splits either edge, dipoles and slopes take its mean, while the series takes the highest valence state and the lowest conduction one. Under biaxial strain the crystal is a film on the named plane with a free face, and under uniaxial stress a bar along the named direction with free sides, both by linear elasticity. Slopes are for the printed orientation under each equivalent plane or direction. The series takes at each sign the one that lowers the energy most, as if the defect could turn. Each charge is oriented and turned by itself, so the difference of two charges' printed slopes needn't be a level's. The values hold only for the printed form and its copies under the host's symmetry. Any form on an unlike site or along an unlike bond (basal instead of along c, or the reverse) wasn't strained, though it can lie close in energy and have slopes of the other sign.", "notes": [], "host_crystal": {"space_group": "P6_3mc", "a_b_c_Å": {"HSE06": [3.105, 3.105, 4.968], "DD-r²SCAN": [3.094, 3.094, 4.951], "r²SCAN": [3.107, 3.107, 4.979]}, "volume_per_atom_Å3": {"HSE06": 10.37, "DD-r²SCAN": 10.26, "r²SCAN": 10.41}, "bulk_modulus_GPa": {"HSE06": 212, "DD-r²SCAN": 220, "r²SCAN": 210}, "elastic_constants_in_HSE06_GPa": {"C11": 406, "C12": 140, "C13": 110, "C33": 381, "C44": 123, "C66": 133}, "band_gap_eV": {"HSE06": 5.62, "DD-r²SCAN": 6.79, "r²SCAN": 4.91}, "gap_under_pressure_meV_per_GPa": {"HSE06": 43.7, "DD-r²SCAN": 43.8, "r²SCAN": 42.1, "G₀W₀": 47.5}, "dipole_to_add_per_unit_charge_for_the_conduction_band_in_HSE06_eV": [12.2, 12.2, 4.4, 0.0, 0.0, 0.0]}, "states": [{"charge": 1, "net_spin_μB": 0, "structure_in_HSE06": {"point_group_within_0.1_Å": "m", "in_words": "One Zr has 4 N at 2.02 to 2.06 Å, and lies on a site of Al, which in the perfect crystal has 4 neighbours at a mean 1.89 Å. One Sc has 4 N at 2.01 to 2.10 Å, and lies 0.18 Å from a site of Al, which in the perfect crystal has 4 neighbours at a mean 1.89 Å.", "nearest_atoms_Å": ["Sc 0.81 0.47 -1.30", "Zr -0.81 -0.47 1.30", "N 0.88 0.51 0.80", "N 2.48 -0.55 -1.77", "N 0.76 2.43 -1.77", "N -2.49 0.52 0.72", "N -0.80 -2.42 0.72", "N -0.93 -0.54 -1.66", "N -0.80 -0.46 3.35"]}, "Bader_charges_and_volumes_in_HSE06": "Zr +2.34 e and 11.2 Å³; Sc +1.93 e and 8.8 Å³; the perfect host's Al +2.48 e and 3.7 Å³; the perfect host's N -2.48 e and 17.0 Å³", "elastic_dipole_eV": {"HSE06": [20.9, 21.3, 18.3, 0.0, 0.1, -0.3], "DD-r²SCAN": [22.1, 22.6, 18.9, 0.1, 0.1, -0.4], "r²SCAN": [21.0, 21.4, 18.8, 0.1, 0.1, -0.3]}, "relaxation_volume_Å3": {"HSE06": 15.1, "DD-r²SCAN": 15.3, "r²SCAN": 15.5}, "relaxation_volume_with_the_Fermi_level_at_the_conduction_band_Å3": {"HSE06": 22.1, "DD-r²SCAN": 22.3, "r²SCAN": 22.3}, "slopes_of_the_formation_energy": {"meV_per_%_of_biaxial_strain": {"(0 0 1)": {"HSE06": -316, "DD-r²SCAN": -340, "r²SCAN": -321}}, "meV_per_%_of_strain_under_uniaxial_stress": {"[1 0 0], [1 1 0]": {"HSE06": -110, "DD-r²SCAN": -118, "r²SCAN": -112}, "[0 1 0]": {"HSE06": -117, "DD-r²SCAN": -127, "r²SCAN": -119}}}}, {"charge": 0, "net_spin_μB": 1, "structure_in_HSE06": {"point_group_within_0.04_Å": "1", "in_words": "One Zr has 4 N at 2.04 to 2.12 Å, and lies on a site of Al, which in the perfect crystal has 4 neighbours at a mean 1.89 Å. One Sc has 4 N at 2.05 to 2.09 Å, and lies on a site of Al, which in the perfect crystal has 4 neighbours at a mean 1.89 Å. The largest moments, in μB, are 0.33 on Zr and 0.26 on Sc.", "nearest_atoms_Å": ["Sc 0.74 1.32 0.00", "Zr -0.74 -1.32 0.00", "N 0.90 -2.34 -0.65", "N -1.03 0.57 -0.72", "N 2.47 0.41 -0.64", "N -0.83 -1.34 2.08", "N 0.74 1.39 2.09", "N 0.72 3.32 -0.60", "N -2.53 -2.28 -0.60"]}, "Bader_charges_and_volumes_in_HSE06": "Zr +2.06 e and 12.6 Å³; Sc +1.80 e and 9.4 Å³", "elastic_dipole_eV": {"HSE06": [26.0, 22.9, 19.5, 0.0, 0.3, -1.2], "DD-r²SCAN": [27.4, 24.1, 20.6, 0.1, 0.2, -1.3], "r²SCAN": [25.9, 22.9, 19.9, 0.0, 0.3, -1.2]}, "relaxation_volume_Å3": {"HSE06": 17.1, "DD-r²SCAN": 17.3, "r²SCAN": 17.4}, "slopes_of_the_formation_energy": {"meV_per_%_of_biaxial_strain": {"(0 0 1)": {"HSE06": -376, "DD-r²SCAN": -399, "r²SCAN": -379}}, "meV_per_%_of_strain_under_uniaxial_stress": {"[1 0 0]": {"HSE06": -153, "DD-r²SCAN": -163, "r²SCAN": -155}, "[1 1 0]": {"HSE06": -110, "DD-r²SCAN": -117, "r²SCAN": -112}, "[0 1 0]": {"HSE06": -137, "DD-r²SCAN": -146, "r²SCAN": -138}}}}, {"charge": -1, "net_spin_μB": 2, "structure_in_HSE06": {"point_group_within_0.04_Å": "m", "in_words": "One Zr has 3 N at 2.09 to 2.11 Å, 1 N at 2.30 Å, 1 Sc at 2.79 Å and 2 Al at 2.88 to 2.89 Å, and lies 0.38 Å from a site of Al, which in the perfect crystal has 4 neighbours at a mean 1.89 Å. One Sc has 4 N at 2.07 to 2.12 Å and 1 Zr at 2.79 Å, and lies on a site of Al, which in the perfect crystal has 4 neighbours at a mean 1.89 Å. The host's other largest moves are N by 0.36 Å. The largest moments, in μB, are 0.84 on Zr and 0.42 on Sc.", "nearest_atoms_Å": ["Sc 0.76 0.44 -1.08", "Zr -0.76 -0.44 1.08", "N 0.76 2.42 -1.67", "N 2.48 -0.56 -1.67", "N 1.04 0.60 1.01", "N -2.60 0.57 0.80", "N -0.81 -2.53 0.80", "N -1.02 -0.59 -1.61", "N -0.78 -0.45 3.38", "Al -2.46 0.47 -1.07", "Al -0.82 -2.36 -1.07"]}, "Bader_charges_and_volumes_in_HSE06": "Zr +1.74 e and 13.8 Å³; Sc +1.72 e and 9.6 Å³", "elastic_dipole_eV": {"HSE06": [32.4, 32.6, 7.0, 1.6, 2.8, -0.2], "DD-r²SCAN": [34.3, 34.5, 7.7, 1.8, 3.1, -0.2], "r²SCAN": [32.4, 32.7, 7.2, 1.7, 2.9, -0.3]}, "relaxation_volume_Å3": {"HSE06": 17.3, "DD-r²SCAN": 17.7, "r²SCAN": 17.6}, "relaxation_volume_with_the_Fermi_level_at_the_conduction_band_Å3": {"HSE06": 10.3, "DD-r²SCAN": 10.7, "r²SCAN": 10.9}, "slopes_of_the_formation_energy": {"meV_per_%_of_biaxial_strain": {"(0 0 1)": {"HSE06": -610, "DD-r²SCAN": -644, "r²SCAN": -612}}, "meV_per_%_of_strain_under_uniaxial_stress": {"[1 0 0], [1 1 0]": {"HSE06": -215, "DD-r²SCAN": -228, "r²SCAN": -217}, "[0 1 0]": {"HSE06": -220, "DD-r²SCAN": -232, "r²SCAN": -222}}}}], "levels": [{"transition": "(+1/0)", "notes": ["These charges' lowest forms are different centres, on unlike sites, along unlike axes or with their parts exchanged. So this level and its shifts hold only if the defect can move from one to the other."], "above_the_valence_band_eV": {"HSE06": 4.34, "DD-r²SCAN": 4.85, "r²SCAN": 3.75}, "growth_of_its_distance_from_the_valence_band_meV_per_GPa": {"HSE06": 12, "DD-r²SCAN": 12, "r²SCAN": 11}, "growth_of_its_distance_from_the_conduction_band_meV_per_GPa": {"HSE06": 32, "DD-r²SCAN": 31, "r²SCAN": 31}}, {"transition": "(0/-1)", "notes": ["These charges' lowest forms are different centres, on unlike sites, along unlike axes or with their parts exchanged. So this level and its shifts hold only if the defect can move from one to the other."], "above_the_valence_band_eV": {"HSE06": 4.78, "DD-r²SCAN": 5.34, "r²SCAN": 4.19}, "growth_of_its_distance_from_the_valence_band_meV_per_GPa": {"HSE06": 1, "DD-r²SCAN": 2, "r²SCAN": 1}, "growth_of_its_distance_from_the_conduction_band_meV_per_GPa": {"HSE06": 42, "DD-r²SCAN": 41, "r²SCAN": 41}}], "agreement_of_the_methods": "Each of the defect's volumes and slopes has 3 methods. Of the 18 that aren't close to zero, they agree on every sign, and their range is a median 6% of the largest size. They agree on the order of the charges' volumes.", "series_in_HSE06": {"hydrostatic_pressure": {"volume_change_%": [-1.5, 0.0, 1.5], "pressure_GPa": [3.27, 0.0, -3.08], "band_gap_eV": [5.761, 5.623, 5.485], "charge_+1": {"change_in_formation_energy_meV": [305, 0, -295], "the_same_at_the_conduction_band_meV": [443, 0, -433], "mean_distance_from_Zr_to_its_4_nearest_N_Å": [2.028, 2.035, 2.041], "mean_distance_from_Sc_to_its_4_nearest_N_Å": [2.035, 2.044, 2.052]}, "charge_0": {"change_in_formation_energy_meV": [344, 0, -334], "mean_distance_from_Zr_to_its_4_nearest_N_Å": [2.061, 2.069, 2.076], "mean_distance_from_Sc_to_its_4_nearest_N_Å": [2.064, 2.073, 2.083]}, "charge_-1": {"change_in_formation_energy_meV": [347, 0, -339], "mean_distance_from_Zr_to_its_4_nearest_N_Å": [2.144, 2.153, 2.162], "mean_distance_from_Sc_to_its_4_nearest_N_Å": [2.085, 2.095, 2.105]}, "(+1/0)_between_different_centres_above_the_valence_band_eV": [4.374, 4.335, 4.297], "(0/-1)_between_different_centres_above_the_valence_band_eV": [4.781, 4.778, 4.773]}, "biaxial_strain_on_(0 0 1)": {"strain_%": [-2.0, -1.0, 0.0, 1.0, 2.0], "stress_GPa": [-10.51, -5.05, 0.0, 4.65, 8.92], "volume_change_per_unit_strain": 1.42, "band_gap_eV": [6.014, 5.84, 5.623, 5.405, 5.189], "rise_of_the_valence_top_beyond_its_mean_slope_meV": [28, -2, 0, -4, -15], "charge_+1": {"change_in_formation_energy_meV": [633, 308, 0, -323, -656], "the_same_at_the_conduction_band_meV": [1025, 525, 0, -540, -1089], "mean_distance_from_Zr_to_its_4_nearest_N_Å": [2.017, 2.026, 2.035, 2.044, 2.054], "mean_distance_from_Sc_to_its_4_nearest_N_Å": [2.021, 2.032, 2.044, 2.056, 2.069]}, "charge_0": {"change_in_formation_energy_meV": [717, 368, 0, -383, -778], "mean_distance_from_Zr_to_its_4_nearest_N_Å": [2.055, 2.061, 2.069, 2.077, 2.085], "mean_distance_from_Sc_to_its_4_nearest_N_Å": [2.055, 2.064, 2.073, 2.084, 2.095]}, "charge_-1": {"change_in_formation_energy_meV": [1197, 614, 0, -602, -1188], "mean_distance_from_Zr_to_its_4_nearest_N_Å": [2.128, 2.141, 2.153, 2.164, 2.176], "mean_distance_from_Sc_to_its_4_nearest_N_Å": [2.071, 2.082, 2.095, 2.109, 2.123]}, "(+1/0)_between_different_centres_above_the_valence_band_eV": [4.419, 4.396, 4.335, 4.275, 4.213], "(0/-1)_between_different_centres_above_the_valence_band_eV": [5.258, 5.024, 4.778, 4.559, 4.368]}, "uniaxial_stress_along_[1 0 0]_unless_another_is_named": {"strain_%": [-1.0, 0.0, 1.0], "stress_GPa": [-3.53, 0.0, 3.35], "volume_change_per_unit_strain": 0.51, "band_gap_eV": [5.698, 5.623, 5.544], "charge_+1": {"direction": ["[1 0 0]", null, "[0 1 0]"], "change_in_formation_energy_meV": [105, 0, -122], "the_same_at_the_conduction_band_meV": [180, 0, -200], "mean_distance_from_Zr_to_its_4_nearest_N_Å": [2.032, 2.035, 2.038], "mean_distance_from_Sc_to_its_4_nearest_N_Å": [2.04, 2.044, 2.049]}, "charge_0": {"direction": ["[1 1 0]", null, "[1 0 0]"], "change_in_formation_energy_meV": [106, 0, -157], "mean_distance_from_Zr_to_its_4_nearest_N_Å": [2.067, 2.069, 2.073], "mean_distance_from_Sc_to_its_4_nearest_N_Å": [2.071, 2.073, 2.077]}, "charge_-1": {"direction": ["[1 0 0]", null, "[0 1 0]"], "change_in_formation_energy_meV": [211, 0, -222], "mean_distance_from_Zr_to_its_4_nearest_N_Å": [2.149, 2.153, 2.157], "mean_distance_from_Sc_to_its_4_nearest_N_Å": [2.091, 2.095, 2.101]}, "(+1/0)_between_different_centres_above_the_valence_band_eV": [4.336, 4.335, 4.3], "(0/-1)_between_different_centres_above_the_valence_band_eV": [4.883, 4.778, 4.713]}}, "run_times": ["HSE06 relaxation and search for lower states of the perfect supercell, in the DFT code (300 atoms): 30 s on one H100.", "HSE06 relaxation and search for lower states, in the DFT code, 3 runs (300 atoms): 34 to 47 s each on one H100.", "HSE06 relaxations and searches for lower states under strain of the perfect supercell, in the DFT code, 5 runs (300 atoms): 50 to 97 s each on one H200.", "HSE06 relaxations and searches for lower states under strain, in the DFT code, 3 runs (300 atoms): 204 to 232 s each on one H100.", "DD-r²SCAN relaxation and search for lower states of the perfect supercell, in the DFT code (300 atoms): 43 s on one H200.", "DD-r²SCAN relaxation and search for lower states, in the DFT code, 3 runs (300 atoms): 45 to 54 s each on one H100.", "r²SCAN relaxation and search for lower states of the perfect supercell, in the DFT code (300 atoms): 66 s on 16 vCPUs (AMD EPYC).", "r²SCAN relaxation and search for lower states, in the DFT code, 3 runs (300 atoms): 252 to 276 s each on 16 vCPUs (AMD EPYC 9755)."]}